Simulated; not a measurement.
{"material": "R-3m Sb(0001) on Fd-3m La₂Zr₂O₇(110)", "family": "metals on semiconductors and insulators", "design": {"substrate": "La2Zr2O7", "film": "Sb", "fit": 1}, "method": "One abrupt interface between two stoichiometric slabs in vacuum, at 0 K, with the film strained to the substrate. Indices are on the axes of each space group's standard setting. Each crystal was relaxed beforehand in r²SCAN+rVV10 in VASP. The learned potential PET-MAD ranked its faces and endings, and with D3 chose the arrangement, and but for magnetic metals and some other magnets set the film's thinning and inner displacements and each slab's far face, which DFT holds as they are. r²SCAN+rVV10 in our DFT code (PAW, 480 eV, dipole correction) relaxed up to 6 Å on each side of the interface, and the same atoms of each slab alone, for up to three pairs of endings. The values are those of the pair with the highest work of separation less the cost of its two cuts, which is the potential's less what the bare slabs gain in DFT. Band edges are those of the unstrained bulk crystals in HSE06, plus any spin–orbit shift from r²SCAN in VASP, lined up by the atoms' potentials in each slab's middle, and followed to the interface along any field there.", "check_against_measurements": {"summary": "The barriers were compared with published measurements on 249 pairs, whatever face was measured and with a pair's two barriers related by its measured gap, and were 0.45 eV off for electrons and 0.53 for holes (root mean square), with the largest misses on wide gaps. Their differences between two substrates under one metal beat predicting none, though for electrons only narrowly without the gaps of over 5 eV, but those between two metals on one substrate didn't: they were 0.44 eV off against 0.38, though 70% of those measured at 0.2 eV or more had the right sign. The works were compared with those of 62 pairs, mostly from liquid drops on ceramics or glass and then raised by 28% (the median by which the solid metals' calculated surface energies exceed their liquids' measured surface tensions), and were 0.76 J/m² too high on average, most of all on nitrides, SiC and diamond, and their differences were worse than predicting none (1.04 against 0.54 J/m²). The dipole is unchecked. Where two metals' barriers were calculated to differ by 0.65 eV or more, the measured difference was typically a third of that, so a ranking of metals is the calculation's, and may not hold in real contacts. The 25 electron barriers that were calculated at 0.6 eV or less, with 1.5 eV or more for holes, were 0.5 eV too low on average. About a fifth of the library was added after this comparison: most of its magnets, ordered alloys and semimetals, every crystal of over 24 atoms, and those with Pr, Nd or a noble gas. Eleven electron barriers with those metals, seven of them Cr's, were then 0.77 eV off, or 0.43 without Cr on BN, which was 2.2 eV too low. Three more were stopped unfinished.", "properties": {"electron barrier": {"bar": "missed, with an error in a change of substrate of 0.63 eV, against a bar of 0.40 and 1.31 for predicting no change", "least_change_taken_as_resolved": "0.65 eV"}, "hole barrier": {"bar": "missed, with an error in a change of substrate of 0.80 eV, against a bar of 0.40 and 1.71 for predicting no change", "least_change_taken_as_resolved": "0.8 eV"}}, "failed": {"a barrier's change between two metals on one substrate": "an error of 0.44 eV, against a bar of 0.40 and 0.38 for predicting no change", "work of separation": "an error in a change of 1.04 J/m², against a bar of 0.45 and 0.54 for predicting no change"}}, "known_limit": "Against measurements of liquid metals on crystals with a gap, this method's works of separation did worse than predicting no change. They are those of ideal, clean faces, and can be many times the measured ones, above all on diamond, SiC and nitrides. Our DFT code often warns that a k-mesh, which is shifted off Γ, lacks the crystal's symmetry. For 107 bulk crystals with that warning, the HSE06 gaps were within 0.1 eV of VASP's. Its effect on the slabs is untested.", "warnings": ["Nothing tests how far the two crystals would react in time, or whether this interface could be grown. Other faces, endings or oxygen contents can give very different values."], "caution": "Some of these results are doubtful; see the notes after them.", "substrate": {"formula": "La2Zr2O7", "space_group": "Fd-3m", "lattice_lengths_A": [10.784, 10.784, 10.784], "face": "(110)", "cells_in_the_ending": 1, "outer_planes_before_relaxing": "O₂, LaZr at 0.3 Å, O₂ at 0.7 Å, La₂Zr₂O₆ at 2.2 Å (the cut goes through a plane of O₄, and leaves it partly filled, with O₂)", "on_the_relaxed_bare_face": "each element's outermost atom lies at a depth of 0.0 Å for O, 0.2 Å for La and 0.3 Å for Zr", "hse06_gap_eV": 5.55, "r2scan_rvv10_gap_without_spin_orbit_coupling_eV": 4.49, "spin_orbit_coupling_included": true, "bare_ionisation_energy_eV": 6.65, "bare_electron_affinity_eV": 1.1}, "film": {"formula": "Sb", "space_group": "R-3m", "lattice_lengths_A": [4.33, 4.33, 11.337], "face": "(0001)", "cells_in_the_ending": 1, "outer_planes_before_relaxing": "Sb, Sb at 1.5 Å", "note": "The lattice lengths are the unstrained crystal's, and the bare levels the strained film's.", "bare_work_function_eV": 4.35}, "fit": "10 cells of Sb(0001) on 2 of La₂Zr₂O₇(110), with [10-10] along [1-10], in 164.5 Å² and 300 atoms; the film is strained by +1.7% and −0.4% in the plane and −0.9% along its normal", "values": {"electron_barrier_eV": 3.1, "hole_barrier_eV": 2.44, "work_of_separation_J_per_m2": 0.28, "shortest_distance_across_A": 3.18, "interface_dipole_eV": 0.14}, "standard_errors": {"electron_barrier_eV": 0.07, "hole_barrier_eV": 0.07, "interface_dipole_eV": 0.07}, "definitions": {"electron_barrier_eV": "The substrate's conduction edge less the Fermi level.", "hole_barrier_eV": "The Fermi level less the substrate's valence edge.", "work_of_separation_J_per_m2": "The energy to part the interface into two relaxed slabs, with the film still strained.", "shortest_distance_across_A": "The shortest distance between an atom of the substrate and one of the film.", "interface_dipole_eV": "How far joining raises the film's levels against the substrate's, from where a common vacuum level puts them.", "standard_errors": "Rough allowances for tied endings, a field in a slab, charge in r²SCAN's bands or a semimetal's gap on the k-mesh. They aren't statistical, and leave out the method's own error."}, "search": ["the learned potential PET-MAD, with D3's dispersion, relaxed 32 placings, and has a work of separation of 0.33 J/m² for this one", "La₂Zr₂O₇ ends, before relaxing and in one cell of its face, in O₂, LaZr at 0.3 Å, O₂ at 0.7 Å, La₂Zr₂O₆ at 2.2 Å (the cut goes through a plane of O₄, and leaves it partly filled, with O₂)", "Sb ends, before relaxing and in one cell of its face, in Sb, Sb at 1.5 Å"], "other_endings": [], "bonding": "shortest distance across 3.18 Å (Sb–Zr, the film's atom first); contacts within 1.17 times their covalent radii and 0.7 Å of both atoms' shortest: Sb–Zr 1.2 per nm² at 3.18–3.30 Å, Sb–La 1.2 per nm² at 3.36–3.38 Å", "structure": {"cell_A": [[7.625, 0.0, 0.0], [0.0, 21.567, 0.0], [0.0, 0.0, 48.0]], "symbols": "O O La Zr O O La La Zr Zr O O O O O O O O O O La La Zr Zr O O O O La La Zr Zr O O O O O O O O O O La La Zr Zr O O O O La La Zr Zr O O O O O O O O O O La La Zr Zr O O O O La La Zr Zr O O O O O O O O O O La La Zr Zr O O O O La La Zr Zr O O O O O O O O La Zr O O O O La Zr O O La La Zr Zr O O O O O O O O O O La La Zr Zr O O O O La La Zr Zr O O O O O O O O O O La La Zr Zr O O O O La La Zr Zr O O O O O O O O O O La La Zr Zr O O O O La La Zr Zr O O O O O O O O O O La La Zr Zr O O O O La La Zr Zr O O O O O O O O La Zr O O Sb Sb Sb Sb Sb Sb Sb Sb Sb Sb Sb Sb Sb Sb Sb Sb Sb Sb Sb Sb Sb Sb Sb Sb Sb Sb Sb Sb Sb Sb Sb Sb Sb Sb Sb Sb Sb Sb Sb Sb Sb Sb Sb Sb Sb Sb Sb Sb Sb Sb Sb Sb Sb Sb Sb Sb Sb Sb Sb Sb Sb Sb Sb Sb Sb Sb Sb Sb Sb Sb Sb Sb Sb Sb Sb Sb Sb Sb Sb Sb", "substrate_atoms": 220, "positions_from_the_learned_potential_A": [[5.93, 8.13, 6.59], [1.7, 8.14, 6.58], [3.81, 9.62, 6.81], [7.62, 9.26, 6.91], [1.49, 0.01, 7.13], [6.13, 0.01, 7.13], [1.93, 6.74, 8.59], [5.7, 6.74, 8.58], [1.81, 1.2, 8.75], [5.82, 1.2, 8.75], [3.81, 8.34, 8.62], [0.0, 5.55, 8.73], [0.0, 2.13, 8.67], [3.81, 0.68, 8.45], [0.0, 8.57, 8.74], [3.81, 5.23, 8.66], [1.6, 21.53, 10.27], [2.25, 2.71, 10.13], [5.37, 2.71, 10.12], [6.03, 21.53, 10.27], [7.62, 4.05, 10.43], [3.81, 9.31, 10.66], [7.62, 9.36, 10.65], [3.81, 4.12, 10.43], [6.03, 8.11, 10.91], [5.38, 5.39, 10.94], [2.24, 5.39, 10.94], [1.6, 8.11, 10.91], [5.72, 1.35, 12.47], [1.91, 1.35, 12.47], [5.72, 6.74, 12.47], [1.91, 6.74, 12.47], [0.0, 2.7, 12.47], [3.81, 0.0, 12.47], [3.81, 7.63, 12.47], [0.0, 5.85, 12.47], [3.81, 3.16, 12.47], [0.0, 10.32, 12.47], [5.39, 5.39, 14.05], [6.05, 8.09, 14.05], [1.58, 8.09, 14.05], [2.23, 5.39, 14.05], [3.81, 9.44, 14.38], [0.0, 4.04, 14.38], [3.81, 4.04, 14.38], [0.0, 9.44, 14.38], [2.23, 2.7, 14.7], [1.58, 0.0, 14.7], [6.05, 0.0, 14.7], [5.39, 2.7, 14.7], [1.91, 6.74, 16.28], [5.72, 6.74, 16.28], [1.91, 1.35, 16.28], [5.72, 1.35, 16.28], [3.81, 8.09, 16.28], [0.0, 5.39, 16.28], [0.0, 2.23, 16.28], [3.81, 0.46, 16.28], [0.0, 8.55, 16.28], [3.81, 4.93, 16.28], [1.58, 0.0, 17.86], [2.23, 2.7, 17.86], [5.39, 2.7, 17.86], [6.05, 0.0, 17.86], [0.0, 4.04, 18.19], [3.81, 9.44, 18.19], [0.0, 9.44, 18.19], [3.81, 4.04, 18.19], [6.05, 8.09, 18.52], [5.39, 5.39, 18.52], [2.23, 5.39, 18.52], [1.58, 8.09, 18.52], [5.72, 1.35, 20.1], [1.91, 1.35, 20.1], [5.72, 6.74, 20.1], [1.91, 6.74, 20.1], [0.0, 2.7, 20.1], [3.81, 0.0, 20.1], [3.81, 7.63, 20.1], [0.0, 5.85, 20.1], [3.81, 3.16, 20.1], [0.0, 10.32, 20.1], [5.37, 5.39, 21.62], [6.04, 8.11, 21.63], [1.59, 8.12, 21.63], [2.26, 5.4, 21.63], [3.82, 9.3, 21.9], [7.61, 4.06, 22.14], [3.81, 4.1, 22.13], [7.62, 9.36, 21.94], [2.21, 2.73, 22.38], [1.62, 21.54, 22.29], [6.0, 21.54, 22.3], [5.4, 2.72, 22.39], [1.94, 6.7, 23.98], [5.69, 6.7, 24.01], [1.8, 1.25, 23.8], [5.81, 1.22, 23.82], [3.82, 8.26, 23.88], [0.0, 5.5, 23.87], [7.61, 2.17, 23.92], [3.8, 0.91, 24.2], [7.62, 8.53, 23.83], [3.82, 5.16, 23.91], [1.51, 21.55, 25.35], [6.1, 21.52, 25.37], [3.79, 9.57, 25.74], [7.62, 9.23, 25.69], [5.89, 8.08, 25.93], [1.76, 8.09, 25.9], [5.93, 18.92, 6.59], [1.7, 18.92, 6.58], [3.81, 20.41, 6.81], [7.62, 20.04, 6.91], [1.49, 10.79, 7.13], [6.13, 10.79, 7.13], [1.93, 17.53, 8.59], [5.7, 17.53, 8.58], [1.81, 11.99, 8.75], [5.82, 11.98, 8.75], [3.81, 19.12, 8.62], [0.0, 16.33, 8.73], [0.0, 12.92, 8.67], [3.81, 11.46, 8.45], [0.0, 19.35, 8.74], [3.81, 16.01, 8.66], [1.6, 10.75, 10.27], [2.25, 13.49, 10.13], [5.37, 13.5, 10.12], [6.03, 10.75, 10.27], [7.62, 14.84, 10.43], [3.81, 20.1, 10.66], [7.62, 20.14, 10.65], [3.81, 14.9, 10.43], [6.03, 18.89, 10.91], [5.38, 16.17, 10.94], [2.24, 16.17, 10.94], [1.6, 18.89, 10.91], [5.72, 12.13, 12.47], [1.91, 12.13, 12.47], [5.72, 17.52, 12.47], [1.91, 17.52, 12.47], [0.0, 13.48, 12.47], [3.81, 10.78, 12.47], [3.81, 18.41, 12.47], [0.0, 16.64, 12.47], [3.81, 13.94, 12.47], [0.0, 21.11, 12.47], [5.39, 16.18, 14.05], [6.05, 18.87, 14.05], [1.58, 18.87, 14.05], [2.23, 16.18, 14.05], [3.81, 20.22, 14.38], [0.0, 14.83, 14.38], [3.81, 14.83, 14.38], [0.0, 20.22, 14.38], [2.23, 13.48, 14.7], [1.58, 10.78, 14.7], [6.05, 10.78, 14.7], [5.39, 13.48, 14.7], [1.91, 17.52, 16.28], [5.72, 17.52, 16.28], [1.91, 12.13, 16.28], [5.72, 12.13, 16.28], [3.81, 18.87, 16.28], [0.0, 16.18, 16.28], [0.0, 13.02, 16.28], [3.81, 11.25, 16.28], [0.0, 19.33, 16.28], [3.81, 15.71, 16.28], [1.58, 10.78, 17.86], [2.23, 13.48, 17.86], [5.39, 13.48, 17.86], [6.05, 10.78, 17.86], [0.0, 14.83, 18.19], [3.81, 20.22, 18.19], [0.0, 20.22, 18.19], [3.81, 14.83, 18.19], [6.05, 18.87, 18.52], [5.39, 16.18, 18.52], [2.23, 16.18, 18.52], [1.58, 18.87, 18.52], [5.72, 12.13, 20.1], [1.91, 12.13, 20.1], [5.72, 17.52, 20.1], [1.91, 17.52, 20.1], [0.0, 13.48, 20.1], [3.81, 10.78, 20.1], [3.81, 18.41, 20.1], [0.0, 16.64, 20.1], [3.81, 13.94, 20.1], [0.0, 21.11, 20.1], [5.38, 16.18, 21.62], [6.04, 18.9, 21.65], [1.59, 18.9, 21.64], [2.25, 16.18, 21.63], [3.82, 20.07, 21.89], [7.62, 14.84, 22.16], [3.81, 14.91, 22.15], [0.0, 20.16, 21.95], [2.25, 13.51, 22.45], [1.61, 10.75, 22.3], [6.01, 10.75, 22.29], [5.38, 13.51, 22.45], [1.93, 17.54, 24.02], [5.71, 17.55, 24.02], [1.81, 11.99, 23.82], [5.81, 11.98, 23.82], [3.82, 19.14, 23.95], [0.01, 16.32, 23.86], [7.62, 12.93, 23.91], [3.81, 11.51, 24.15], [0.01, 19.36, 23.84], [3.82, 16.02, 23.92], [1.47, 10.74, 25.4], [6.17, 10.74, 25.38], [3.73, 20.51, 25.76], [7.61, 20.03, 25.73], [6.01, 18.83, 25.99], [1.7, 18.91, 25.99], [2.54, 8.41, 41.42], [3.83, 10.57, 39.93], [5.13, 8.42, 37.62], [6.41, 10.57, 36.14], [3.87, 10.57, 33.9], [5.16, 8.41, 32.43], [2.67, 8.36, 30.14], [3.95, 10.65, 28.91], [2.54, 12.73, 41.42], [3.83, 14.89, 39.93], [5.13, 12.73, 37.62], [6.41, 14.89, 36.14], [3.87, 14.89, 33.9], [5.16, 12.75, 32.43], [2.58, 12.82, 30.18], [3.89, 14.87, 28.59], [6.36, 10.57, 41.42], [0.02, 12.73, 39.93], [1.32, 10.57, 37.62], [2.6, 12.73, 36.14], [0.06, 12.73, 33.9], [1.35, 10.57, 32.44], [6.51, 10.64, 30.27], [0.09, 12.72, 28.62], [2.54, 17.04, 41.42], [3.83, 19.2, 39.93], [5.13, 17.05, 37.62], [6.41, 19.2, 36.14], [3.87, 19.2, 33.9], [5.16, 17.03, 32.43], [2.55, 16.98, 30.08], [3.95, 19.15, 28.81], [6.36, 14.88, 41.42], [0.02, 17.04, 39.93], [1.32, 14.89, 37.62], [2.6, 17.04, 36.14], [0.06, 17.04, 33.9], [1.34, 14.89, 32.43], [6.43, 14.93, 30.04], [0.1, 17.07, 28.46], [2.54, 21.35, 41.42], [3.83, 1.95, 39.93], [5.13, 21.36, 37.62], [6.41, 1.95, 36.14], [3.87, 1.95, 33.9], [5.16, 21.35, 32.43], [2.66, 21.36, 30.18], [3.91, 1.88, 28.55], [6.36, 19.2, 41.42], [0.02, 21.36, 39.93], [1.32, 19.2, 37.62], [2.6, 21.36, 36.14], [0.06, 21.36, 33.9], [1.35, 19.2, 32.43], [6.51, 19.12, 30.17], [0.12, 21.29, 28.73], [2.54, 4.1, 41.42], [3.83, 6.26, 39.93], [5.13, 4.1, 37.62], [6.41, 6.26, 36.14], [3.87, 6.26, 33.9], [5.16, 4.1, 32.41], [2.6, 4.13, 29.96], [3.9, 6.3, 28.43], [6.36, 1.94, 41.42], [0.02, 4.1, 39.93], [1.32, 1.95, 37.62], [2.6, 4.1, 36.14], [0.06, 4.1, 33.9], [1.35, 1.95, 32.41], [6.44, 1.97, 30.04], [0.08, 4.1, 28.47], [6.36, 6.26, 41.42], [0.02, 8.42, 39.93], [1.32, 6.26, 37.62], [2.6, 8.42, 36.14], [0.06, 8.42, 33.9], [1.34, 6.25, 32.41], [6.39, 6.24, 29.98], [0.11, 8.5, 28.76]], "relaxed_positions_A": [[5.93, 8.13, 6.59], [1.7, 8.14, 6.58], [3.81, 9.62, 6.81], [7.62, 9.26, 6.91], [1.49, 0.01, 7.13], [6.13, 0.01, 7.13], [1.93, 6.74, 8.59], [5.7, 6.74, 8.58], [1.81, 1.2, 8.75], [5.82, 1.2, 8.75], [3.81, 8.34, 8.62], [0.0, 5.55, 8.73], [0.0, 2.13, 8.67], [3.81, 0.68, 8.45], [0.0, 8.57, 8.74], [3.81, 5.23, 8.66], [1.6, 21.53, 10.27], [2.25, 2.71, 10.13], [5.37, 2.71, 10.12], [6.03, 21.53, 10.27], [7.62, 4.05, 10.43], [3.81, 9.31, 10.66], [7.62, 9.36, 10.65], [3.81, 4.12, 10.43], [6.03, 8.11, 10.91], [5.38, 5.39, 10.94], [2.24, 5.39, 10.94], [1.6, 8.11, 10.91], [5.72, 1.35, 12.47], [1.91, 1.35, 12.47], [5.72, 6.74, 12.47], [1.91, 6.74, 12.47], [0.0, 2.7, 12.47], [3.81, 0.0, 12.47], [3.81, 7.63, 12.47], [0.0, 5.85, 12.47], [3.81, 3.16, 12.47], [0.0, 10.32, 12.47], [5.39, 5.39, 14.05], [6.05, 8.09, 14.05], [1.58, 8.09, 14.05], [2.23, 5.39, 14.05], [3.81, 9.44, 14.38], [0.0, 4.04, 14.38], [3.81, 4.04, 14.38], [0.0, 9.44, 14.38], [2.23, 2.7, 14.7], [1.58, 0.0, 14.7], [6.05, 0.0, 14.7], [5.39, 2.7, 14.7], [1.91, 6.74, 16.28], [5.72, 6.74, 16.28], [1.91, 1.35, 16.28], [5.72, 1.35, 16.28], [3.81, 8.09, 16.28], [0.0, 5.39, 16.28], [0.0, 2.23, 16.28], [3.81, 0.46, 16.28], [0.0, 8.55, 16.28], [3.81, 4.93, 16.28], [1.58, 0.0, 17.86], [2.23, 2.7, 17.86], [5.39, 2.7, 17.86], [6.05, 0.0, 17.86], [0.0, 4.04, 18.19], [3.81, 9.44, 18.19], [0.0, 9.44, 18.19], [3.81, 4.04, 18.19], [6.05, 8.09, 18.52], [5.39, 5.39, 18.52], [2.23, 5.39, 18.52], [1.58, 8.09, 18.52], [5.72, 1.35, 20.1], [1.91, 1.35, 20.1], [5.72, 6.74, 20.1], [1.91, 6.74, 20.1], [0.0, 2.7, 20.1], [3.81, 0.0, 20.1], [3.81, 7.63, 20.1], [0.0, 5.85, 20.1], [3.81, 3.16, 20.1], [0.0, 10.32, 20.1], [5.38, 5.4, 21.65], [6.04, 8.1, 21.65], [1.59, 8.11, 21.65], [2.25, 5.4, 21.65], [3.81, 9.31, 21.91], [7.62, 4.06, 22.12], [3.81, 4.1, 22.13], [7.62, 9.36, 21.93], [2.22, 2.71, 22.39], [1.62, 21.53, 22.31], [6.01, 21.53, 22.32], [5.4, 2.71, 22.4], [1.93, 6.7, 23.96], [5.69, 6.69, 23.97], [1.81, 1.24, 23.82], [5.81, 1.24, 23.83], [3.82, 8.23, 23.89], [-0.0, 5.49, 23.88], [7.62, 2.17, 23.94], [3.81, 0.85, 24.19], [7.62, 8.53, 23.83], [3.81, 5.14, 23.92], [1.52, 21.55, 25.39], [6.1, 21.54, 25.4], [3.81, 9.57, 25.72], [7.62, 9.24, 25.67], [5.9, 8.11, 25.97], [1.74, 8.1, 25.95], [5.93, 18.92, 6.59], [1.7, 18.92, 6.58], [3.81, 20.41, 6.81], [7.62, 20.04, 6.91], [1.49, 10.79, 7.13], [6.13, 10.79, 7.13], [1.93, 17.53, 8.59], [5.7, 17.53, 8.58], [1.81, 11.99, 8.75], [5.82, 11.98, 8.75], [3.81, 19.12, 8.62], [0.0, 16.33, 8.73], [0.0, 12.92, 8.67], [3.81, 11.46, 8.45], [0.0, 19.35, 8.74], [3.81, 16.01, 8.66], [1.6, 10.75, 10.27], [2.25, 13.49, 10.13], [5.37, 13.5, 10.12], [6.03, 10.75, 10.27], [7.62, 14.84, 10.43], [3.81, 20.1, 10.66], [7.62, 20.14, 10.65], [3.81, 14.9, 10.43], [6.03, 18.89, 10.91], [5.38, 16.17, 10.94], [2.24, 16.17, 10.94], [1.6, 18.89, 10.91], [5.72, 12.13, 12.47], [1.91, 12.13, 12.47], [5.72, 17.52, 12.47], [1.91, 17.52, 12.47], [0.0, 13.48, 12.47], [3.81, 10.78, 12.47], [3.81, 18.41, 12.47], [0.0, 16.64, 12.47], [3.81, 13.94, 12.47], [0.0, 21.11, 12.47], [5.39, 16.18, 14.05], [6.05, 18.87, 14.05], [1.58, 18.87, 14.05], [2.23, 16.18, 14.05], [3.81, 20.22, 14.38], [0.0, 14.83, 14.38], [3.81, 14.83, 14.38], [0.0, 20.22, 14.38], [2.23, 13.48, 14.7], [1.58, 10.78, 14.7], [6.05, 10.78, 14.7], [5.39, 13.48, 14.7], [1.91, 17.52, 16.28], [5.72, 17.52, 16.28], [1.91, 12.13, 16.28], [5.72, 12.13, 16.28], [3.81, 18.87, 16.28], [0.0, 16.18, 16.28], [0.0, 13.02, 16.28], [3.81, 11.25, 16.28], [0.0, 19.33, 16.28], [3.81, 15.71, 16.28], [1.58, 10.78, 17.86], [2.23, 13.48, 17.86], [5.39, 13.48, 17.86], [6.05, 10.78, 17.86], [0.0, 14.83, 18.19], [3.81, 20.22, 18.19], [0.0, 20.22, 18.19], [3.81, 14.83, 18.19], [6.05, 18.87, 18.52], [5.39, 16.18, 18.52], [2.23, 16.18, 18.52], [1.58, 18.87, 18.52], [5.72, 12.13, 20.1], [1.91, 12.13, 20.1], [5.72, 17.52, 20.1], [1.91, 17.52, 20.1], [0.0, 13.48, 20.1], [3.81, 10.78, 20.1], [3.81, 18.41, 20.1], [0.0, 16.64, 20.1], [3.81, 13.94, 20.1], [0.0, 21.11, 20.1], [5.39, 16.18, 21.65], [6.04, 18.89, 21.66], [1.59, 18.89, 21.65], [2.24, 16.18, 21.65], [3.81, 20.09, 21.9], [7.63, 14.84, 22.15], [3.81, 14.9, 22.14], [0.0, 20.15, 21.94], [2.25, 13.5, 22.45], [1.6, 10.75, 22.31], [6.02, 10.75, 22.31], [5.38, 13.5, 22.44], [1.93, 17.52, 23.99], [5.7, 17.52, 23.98], [1.81, 11.99, 23.83], [5.81, 11.99, 23.83], [3.81, 19.1, 23.95], [0.0, 16.31, 23.89], [7.62, 12.93, 23.92], [3.81, 11.47, 24.12], [0.01, 19.34, 23.84], [3.81, 15.99, 23.92], [1.48, 10.76, 25.42], [6.15, 10.76, 25.42], [3.77, 20.48, 25.74], [7.62, 20.03, 25.69], [5.97, 18.86, 26.02], [1.68, 18.9, 26.03], [2.57, 8.43, 41.46], [3.86, 10.59, 39.97], [5.16, 8.44, 37.65], [6.44, 10.59, 36.18], [3.9, 10.59, 33.93], [5.18, 8.44, 32.44], [2.67, 8.39, 30.2], [3.95, 10.66, 28.92], [2.57, 12.75, 41.46], [3.86, 14.91, 39.97], [5.16, 12.75, 37.65], [6.44, 14.91, 36.18], [3.9, 14.91, 33.93], [5.18, 12.76, 32.44], [2.59, 12.84, 30.21], [3.9, 14.9, 28.61], [6.38, 10.59, 41.46], [0.05, 12.75, 39.97], [1.34, 10.59, 37.65], [2.63, 12.75, 36.18], [0.09, 12.75, 33.93], [1.37, 10.59, 32.45], [6.52, 10.64, 30.28], [0.1, 12.73, 28.62], [2.57, 17.06, 41.46], [3.86, 19.22, 39.97], [5.16, 17.06, 37.65], [6.44, 19.22, 36.18], [3.9, 19.22, 33.93], [5.17, 17.05, 32.44], [2.57, 17.0, 30.15], [3.95, 19.15, 28.82], [6.38, 14.9, 41.46], [0.05, 17.06, 39.97], [1.34, 14.91, 37.65], [2.63, 17.06, 36.18], [0.09, 17.06, 33.93], [1.35, 14.91, 32.45], [6.46, 14.93, 30.09], [0.09, 17.09, 28.51], [2.57, 21.37, 41.46], [3.86, 1.97, 39.97], [5.16, 21.38, 37.65], [6.44, 1.97, 36.18], [3.9, 1.97, 33.93], [5.18, 21.38, 32.44], [2.67, 21.38, 30.2], [3.91, 1.93, 28.59], [6.38, 19.22, 41.46], [0.05, 21.38, 39.97], [1.34, 19.22, 37.65], [2.63, 21.38, 36.18], [0.09, 21.38, 33.93], [1.36, 19.22, 32.45], [6.52, 19.16, 30.21], [0.12, 21.34, 28.72], [2.57, 4.12, 41.46], [3.86, 6.28, 39.97], [5.16, 4.12, 37.65], [6.44, 6.28, 36.18], [3.9, 6.28, 33.93], [5.17, 4.12, 32.43], [2.63, 4.14, 30.03], [3.91, 6.32, 28.52], [6.38, 1.96, 41.46], [0.05, 4.12, 39.97], [1.34, 1.97, 37.65], [2.63, 4.12, 36.18], [0.09, 4.12, 33.93], [1.36, 1.97, 32.43], [6.45, 1.99, 30.09], [0.09, 4.12, 28.52], [6.38, 6.28, 41.46], [0.05, 8.44, 39.97], [1.34, 6.28, 37.65], [2.63, 8.44, 36.18], [0.09, 8.44, 33.93], [1.36, 6.27, 32.43], [6.42, 6.24, 30.07], [0.12, 8.48, 28.75]], "largest_force_eV_per_A": 0.032}, "notes_on_the_results": {"warnings": ["La₂Zr₂O₇'s bare levels, and so the dipole, are those of its partly filled plane, and may be far from a real surface's. So may the line-up, where the crystals hardly bond.", "Sb has few states at its Fermi level, which its faces, strain or doping can therefore move, and it's calculated without spin–orbit coupling. On this k-mesh its slab shows a gap of 0.15 eV, within which that level is unsure, and the standard errors allow half of it."]}, "run_times": ["structure search with the learned potential PET-MAD and D3 (300 atoms): 729 s on 16 vCPUs (AMD EPYC).", "r²SCAN+rVV10 potentials and edges of a bulk crystal in our DFT code (22 atoms): 9 s on 16 vCPUs (AMD EPYC).", "HSE06 band edges of a bulk crystal in our DFT code (22 atoms): 13 s on 60 vCPUs (AMD EPYC).", "r²SCAN+rVV10 relaxation of a slab in our DFT code, 4 runs (80 to 300 atoms): 110 to 4,641 s each on 16 vCPUs (Intel Xeon).", "r²SCAN+rVV10 single point of a slab in our DFT code, 2 runs (220 to 300 atoms): 202 to 1,423 s each on 60 vCPUs (AMD EPYC, Intel Xeon).", "r²SCAN+rVV10 single point of a slab in our DFT code (80 atoms): 172 s on 16 vCPUs (Intel Xeon)."]}